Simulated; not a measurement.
{"property": "segregation of a dopant, solute or vacancy to a planar fault", "host": "MoSi2", "host_structure": "C11b", "fault": "stacking fault on (1 1 0), with a shift of 1/4[1 -1 1]", "guest": "B on a site of Si", "series": ["Guests on sites of Si at the stacking fault on (1 1 0), with a shift of 1/4[1 -1 1] in C11b MoSi2"], "definition": "A segregation energy is that of the cell with the guest at a site, less that with it at the reference, 12.4 Å from the fault's middle. A negative one means that the fault binds the guest.", "method": "r²SCAN, with plane waves and PAW, in a fixed periodic cell of 132 sites, in which the faults lie 25 Å apart and the guest 9.0 Å from its images. The learned potential PET-MAD, which knows no charge, relaxed 15 starts, with the guest or its neighbours pushed off each site. r²SCAN relaxed every atom, from each ideal site, keeping each start's symmetry. The plane waves faded out smoothly about a cutoff of 450 eV, with Gaussian smearing of 0.2 eV, and energies are taken to zero width. It was relaxed on 3×3×1 k-points, and its energy is on 8×8×2. The DFT code's search for lower electronic states ran on each final structure, on the coarser mesh, and included magnetic ones. PBEsol and RPBE repeated the main sites as single points on r²SCAN's structures, at 300 and 300 eV. The structures were scaled by 0.998 for PBEsol and 1.010 for RPBE, which brings the pure host to that functional's own volume. There is no spin–orbit coupling, and no vibration or temperature. Neighbours are listed out to 3.14 Å, or to 1.22 times the nearest one's distance if that is more.", "known_errors": "These segregation energies haven't been checked against measurements. Wider or longer cells, or denser k-meshes, moved the energies of ten substitutional solutes in nonmagnetic elemental metals by 0.005 eV (5%) on average, and at most by 0.02. Larger cells weren't tried in compounds. A search with three times the starts and no symmetry changed one of 13 cases drawn at random, none of them an interstitial, by over 0.01 eV. That was Ni in TiN, by 0.06, which can leave its site in several directions. A metal's expansion is an estimate, corrected by the finer mesh's stress and a guessed stiffness, and can differ by 0.05 Å from its relaxed structure's.", "segregation_energy_on_the_site_nearest_the_fault's_middle_eV": {"r2SCAN": -0.231, "PBEsol": -0.217, "RPBE": -0.22}, "agreement": "The methods agree on the sign. They span 0.014, or 6% of their mean size.", "sites": [{"height_ang": -1.11, "segregation_energy_eV": {"r2SCAN": -0.231, "PBEsol": -0.217, "RPBE": -0.22}, "r2SCAN": {"without_the_guest": {"neighbours_ang": "1 Si at 2.566, 1 Mo at 2.573, 1 Si at 2.577, 2 Mo at 2.596, 1 Si at 2.603, 1 Mo at 2.606, 2 Si at 2.627, 1 Mo at 2.630", "bader_charge_e": -0.08}, "neighbours_ang": "1 Si at 2.374, 1 Si at 2.439, 1 Mo at 2.475, 2 Mo at 2.572, 2 Si at 2.578, 1 Si at 2.592, 1 Mo at 2.636, 1 Mo at 2.657, 1 Si at 3.094, 1 Si at 3.124", "move_off_the_site_ang": 0.09, "bader_charge_e": -0.56, "segregation_on_the_coarser_mesh_eV": -0.241}}, {"height_ang": -3.36, "segregation_energy_eV": {"r2SCAN": -0.078, "PBEsol": -0.081, "RPBE": -0.078}, "r2SCAN": {"without_the_guest": {"neighbours_ang": "1 Si at 2.572, 2 Mo at 2.595, 1 Mo at 2.601, 1 Si at 2.603, 1 Mo at 2.607, 1 Mo at 2.623, 1 Si at 2.624, 1 Si at 2.629, 1 Si at 2.635", "bader_charge_e": -0.08}, "neighbours_ang": "1 Si at 2.382, 1 Mo at 2.486, 1 Mo at 2.497, 1 Mo at 2.520, 1 Mo at 2.533, 1 Si at 2.535, 1 Si at 2.604, 1 Si at 2.618, 1 Si at 2.648, 1 Mo at 2.773", "move_off_the_site_ang": 0.14, "bader_charge_e": -0.56, "segregation_on_the_coarser_mesh_eV": -0.084}}, {"height_ang": -5.62, "segregation_energy_eV": {"r2SCAN": -0.024}, "r2SCAN": {"without_the_guest": {"neighbours_ang": "1 Si at 2.570, 3 Mo at 2.602, 1 Mo at 2.612, 1 Mo at 2.624, 4 Si at 2.630", "bader_charge_e": -0.07}, "neighbours_ang": "1 Si at 2.365, 1 Mo at 2.500, 2 Mo at 2.508, 1 Mo at 2.517, 1 Si at 2.611, 1 Si at 2.617, 2 Si at 2.628, 1 Mo at 2.789", "move_off_the_site_ang": 0.15, "bader_charge_e": -0.55, "segregation_on_the_coarser_mesh_eV": -0.023}}, {"height_ang": -10.15, "segregation_energy_eV": {"r2SCAN": -0.002}, "r2SCAN": {"without_the_guest": {"neighbours_ang": "1 Si at 2.575, 4 Mo at 2.605, 1 Mo at 2.622, 4 Si at 2.628", "bader_charge_e": -0.08}, "neighbours_ang": "1 Si at 2.376, 4 Mo at 2.511, 2 Si at 2.607, 2 Si at 2.621, 1 Mo at 2.780", "move_off_the_site_ang": 0.15, "bader_charge_e": -0.56, "segregation_on_the_coarser_mesh_eV": -0.003}}, {"height_ang": -12.41, "role": "the reference", "stands_at_eV": 0.0, "r2SCAN": {"without_the_guest": {"neighbours_ang": "1 Si at 2.575, 4 Mo at 2.605, 1 Mo at 2.622, 4 Si at 2.628", "bader_charge_e": -0.08}, "neighbours_ang": "1 Si at 2.376, 4 Mo at 2.511, 2 Si at 2.607, 2 Si at 2.622, 1 Mo at 2.780", "move_off_the_site_ang": 0.15, "bader_charge_e": -0.56}}], "relaxation_volume_at_the_reference_from_the_cell's_pressure_r2SCAN_ang3": -5.2, "clean_fault_r2SCAN": {"energy_mJ_per_m2": 323, "expansion_along_the_normal_ang": -0.08, "volume_for_each_site_ang3": 13.32}, "perfect_crystal_r2SCAN": {"space_group": "I4/mmm (139)", "unstrained_cell_to_which_the_indices_refer": {"a_ang": 3.202, "b_ang": 3.202, "c_ang": 7.818, "alpha": 90.0, "beta": 90.0, "gamma": 90.0}, "bulk_modulus_at_fixed_shape_and_sites_GPa": 222}, "structures_r2SCAN": {"about": "The atoms are those nearest the guest, in Å from it, with z along the fault's normal.", "cell_ang": [[9.035, 0.0, 0.0], [4.496, 7.837, 0.0], [-2.259, 0.0, 24.824]], "at_a_height_of_-1.11_ang": ["B 0.000 0.000 0.000", "Si -0.056 -1.219 2.037", "Si 2.113 -1.214 -0.080", "Mo -0.046 1.321 2.092", "Mo -0.036 -2.569 -0.083", "Mo 2.201 1.332 -0.063", "Si 1.072 0.669 -2.245", "Si -2.262 -1.238 -0.072", "Si -0.064 2.590 -0.095", "Mo -1.155 -0.617 -2.288", "Mo -2.296 1.336 -0.069", "Si 2.242 0.024 2.132", "Si -2.287 0.027 2.129", "Si 1.076 -1.934 -2.317", "Si -1.193 1.977 -2.313", "Mo 2.219 -2.575 2.123", "Si 2.189 2.653 2.124", "Mo -2.292 -2.579 2.128", "Mo 3.344 -0.622 -2.304", "Si -2.328 2.653 2.117", "Si -1.146 -3.226 -2.316", "Mo 1.078 3.292 -2.312", "Si -3.410 0.687 -2.309", "Si -0.017 -3.881 2.123", "Si 2.256 -3.888 -0.082", "Si 4.496 0.013 -0.076", "Si 3.315 1.978 -2.313", "Si -2.283 -3.887 -0.081", "Mo 1.089 -0.620 4.364", "Si -3.436 -1.930 -2.302"], "at_the_reference": ["B 0.000 0.000 0.000", "Si -2.056 -1.191 0.000", "Mo -0.976 -0.565 2.242", "Mo -0.976 -0.565 -2.243", "Mo -2.100 1.378 0.000", "Mo 0.151 -2.508 0.000", "Si 1.249 0.723 2.171", "Si 1.249 0.723 -2.172", "Si 0.158 2.616 0.000", "Si 2.348 -1.166 0.000", "Mo 2.406 1.393 0.000", "Si -1.004 2.031 2.252", "Si -1.003 2.032 -2.252", "Si 1.263 -1.882 2.252", "Si 1.263 -1.882 -2.252", "Si -0.965 -3.173 2.250", "Si -0.965 -3.173 -2.251", "Si -3.232 0.742 2.250", "Si -3.232 0.742 -2.251", "Mo 1.262 3.345 2.261", "Mo 1.262 3.345 -2.261", "Mo 3.530 -0.571 2.261", "Mo 3.530 -0.571 -2.261", "Si -3.252 -1.884 2.244", "Si -3.252 -1.884 -2.244", "Si -2.130 -3.834 0.000", "Si -4.385 0.060 0.000", "Si 0.131 0.075 4.502", "Si 0.130 0.075 -4.503", "Si 3.504 2.029 2.257"]}, "run_times": ["r²SCAN relaxation of the perfect crystal, in the DFT code (3 atoms): 56 s on 8 vCPUs (AMD EPYC).", "a search of a boundary's structures on the learned potential PET-MAD (33 atoms): 34 s on 16 vCPUs (Intel Xeon).", "r²SCAN relaxation of a fault, with single points of it and of the perfect crystal, in the DFT code (33 atoms): 749 s on 16 vCPUs (AMD EPYC).", "a search of a guest's sites and forms on the learned potential PET-MAD (132 atoms): 56 s on 16 vCPUs (AMD EPYC).", "r²SCAN runs of the wide cell without a guest, in the DFT code, 2 runs (132 atoms): 125 to 306 s each on 16 vCPUs (AMD EPYC).", "r²SCAN relaxation and single point of a guest at one site, in the DFT code, 5 runs (132 atoms): 566 to 891 s each on 16 vCPUs (AMD EPYC).", "PBEsol search for the perfect crystal's volume, in the DFT code (3 atoms): 12 s on 8 vCPUs (AMD EPYC).", "PBEsol single points on r²SCAN's structures, in the DFT code, 3 runs (132 atoms): 332 to 982 s each on 16 vCPUs (Intel Xeon, Intel Xeon 6975P-C).", "RPBE search for the perfect crystal's volume, in the DFT code (3 atoms): 15 s on 8 vCPUs (AMD EPYC).", "RPBE single points on r²SCAN's structures, in the DFT code, 3 runs (132 atoms): 367 to 997 s each on 16 vCPUs (Intel Xeon)."]}